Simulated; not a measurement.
{"material": "Fd-3m Ge(100) on P-42m AgIn₅Se₈(001)", "family": "junctions of semiconductors and insulators", "design": {"substrate": "AgIn5Se8", "film": "Ge", "fit": 1}, "method": "One abrupt interface between two stoichiometric slabs in vacuum, at 0 K, with the film strained to the substrate. Indices are on the axes of each space group's standard setting. Each crystal was relaxed beforehand in r²SCAN+rVV10 in VASP. The learned potential PET-MAD ranked its faces and endings, and with D3 chose the arrangement, and but for magnetic metals and some other magnets set the film's thinning and inner displacements and each slab's far face, which DFT holds as they are. r²SCAN+rVV10 in our DFT code (PAW, 480 eV, dipole correction) relaxed up to 6 Å on each side of the interface, and the same atoms of each slab alone, for up to three pairs of endings. The values are those of the pair with the highest work of separation less the cost of its two cuts, which is the potential's less what the bare slabs gain in DFT. Band edges are those of the unstrained bulk crystals in HSE06, plus any spin–orbit shift from r²SCAN in VASP, lined up by the atoms' potentials in each slab's middle, and followed to the interface along any field there.", "check_against_measurements": {"summary": "The valence offsets were compared with published measurements on 103 pairs, whatever face was measured, and the conduction offsets on 40, many of them derived from measured gaps. They were 0.91 and 0.93 eV off (root mean square). Half of the valence offsets were within 0.38 eV, but 19 missed by over 1 eV, and the worst by 3.9 eV. Sorted afterwards, those with a face that is said to be made neutral by a partly filled plane, or with a warning of a field, did no better than predicting no change, and those with a gap of over 6 eV were about 1.2 eV off. The work and the dipole are unchecked. About a fifth of the library was added after this comparison: most of its magnets, ordered alloys and semimetals, every crystal of over 24 atoms, and those with Pr, Nd or a noble gas.", "properties": {"valence offset": {"bar": "missed, with a mean error in a change of 0.92 eV, against a bar of 0.35 and 1.76 for predicting no change", "least_change_taken_as_resolved": "0.95 eV"}, "conduction offset": {"bar": "missed, with a mean error in a change of 0.70 eV, against a bar of 0.35 and 1.42 for predicting no change", "least_change_taken_as_resolved": "0.95 eV"}}}, "known_limit": "Our DFT code often warns that a k-mesh, which is shifted off Γ, lacks the crystal's symmetry. For 107 bulk crystals with that warning, the HSE06 gaps were within 0.1 eV of VASP's. Its effect on the slabs is untested.", "warnings": ["Nothing tests how far the two crystals would react in time, or whether this interface could be grown. Other faces, endings or oxygen contents can give very different values."], "caution": "Some of these results are doubtful; see the notes after them.", "substrate": {"formula": "AgIn5Se8", "space_group": "P-42m", "lattice_lengths_A": [5.809, 5.809, 11.733], "face": "(001)", "cells_in_the_ending": 2, "outer_planes_before_relaxing": "Ag, Se₄ at 1.4 Å, In₄ at 2.9 Å", "on_the_relaxed_bare_face": "each element's outermost atom lies at a depth of 0.0 Å for Ag, 0.1 Å for Se and 1.7 Å for In", "hse06_gap_eV": 1.18, "r2scan_rvv10_gap_without_spin_orbit_coupling_eV": 0.64, "spin_orbit_coupling_included": true, "bare_ionisation_energy_eV": 6.03, "bare_electron_affinity_eV": 4.85}, "film": {"formula": "Ge", "space_group": "Fd-3m", "lattice_lengths_A": [5.658, 5.658, 5.658], "face": "(100)", "cells_in_the_ending": 1, "outer_planes_before_relaxing": "Ge, Ge at 1.4 Å, Ge at 2.8 Å", "note": "The lattice lengths are the unstrained crystal's, and the bare levels the strained film's.", "hse06_gap_eV": 0.67, "r2scan_rvv10_gap_without_spin_orbit_coupling_eV": 0.44, "spin_orbit_coupling_included": true, "bare_ionisation_energy_eV": 4.57, "bare_electron_affinity_eV": 3.9}, "fit": "4 cells of Ge(100) on 2 of AgIn₅Se₈(001), with [001] along [010], in 67.5 Å² and 128 atoms; the film is strained by +2.7% and +2.7% in the plane and −2.5% along its normal", "values": {"valence_offset_eV": 0.65, "conduction_offset_eV": 0.14, "work_of_separation_J_per_m2": 0.66, "shortest_distance_across_A": 2.36, "interface_dipole_eV": -0.81, "alignment": "between types I and II, as the two conduction edges are nearly level"}, "standard_errors": {}, "definitions": {"valence_offset_eV": "The film's valence edge less the substrate's.", "conduction_offset_eV": "The film's conduction edge less the substrate's.", "work_of_separation_J_per_m2": "The energy to part the interface into two relaxed slabs, with the film still strained.", "shortest_distance_across_A": "The shortest distance between an atom of the substrate and one of the film.", "interface_dipole_eV": "How far joining raises the film's levels against the substrate's, from where a common vacuum level puts them."}, "search": ["the learned potential PET-MAD, with D3's dispersion, relaxed 32 placings, and has a work of separation of 0.63 J/m² for this one", "AgIn₅Se₈(001) is made neutral by a partly filled outer plane, and ends, before relaxing and in 2 cells of its face, in Ag, Se₄ at 1.4 Å, In₄ at 2.9 Å", "Ge ends, before relaxing and in one cell of its face, in Ge, Ge at 1.4 Å, Ge at 2.8 Å", "the far face of Ge, away from the interface, is capped with hydrogen, which the count of atoms includes"], "other_endings": [], "bonding": "shortest distance across 2.36 Å (Ge–Se, the film's atom first); contacts within 1.17 times their covalent radii and 0.7 Å of both atoms' shortest: Ge–Se 7.4 per nm² at 2.36–2.50 Å, Ge–Ag 1.5 per nm² at 2.56 Å", "structure": {"cell_A": [[0.0, 5.809, 0.0], [-11.618, 0.0, 0.0], [0.0, 0.0, 60.48]], "symbols": "Ag Se Se Se Se In In In In Se Se Se Se In In Se Se Se Se In In In In Se Se Se Se Ag Ag Se Se Se Se In In In In Se Se Se Se In In Se Se Se Se In In In In Se Se Se Se Ag Ge Ge Ge Ge Ge Ge Ge Ge Ge Ge Ge Ge Ge Ge Ge Ge H H Ge Ge Ge Ge Ge Ge Ge Ge Ge Ge Ge Ge Ge Ge Ge Ge H H Ge Ge Ge Ge Ge Ge Ge Ge Ge Ge Ge Ge Ge Ge Ge Ge H H Ge Ge Ge Ge Ge Ge Ge Ge Ge Ge Ge Ge Ge Ge Ge Ge H H", "substrate_atoms": 56, "positions_from_the_learned_potential_A": [[-0.0, 0.0, 7.86], [-1.73, 1.73, 8.05], [-4.37, 4.37, 7.99], [-7.25, 1.46, 8.0], [-9.89, 4.08, 8.05], [-11.62, 2.91, 9.6], [-3.01, 5.8, 9.55], [-5.81, 2.91, 9.5], [-8.6, 0.02, 9.55], [-1.34, 4.53, 11.23], [-4.52, 1.35, 11.25], [-7.1, 4.46, 11.25], [-10.28, 1.29, 11.23], [-2.9, 2.9, 12.56], [-8.71, 2.9, 12.56], [-1.31, 1.31, 13.87], [-4.5, 4.5, 13.87], [-7.11, 1.31, 13.87], [-10.31, 4.5, 13.87], [-2.9, 0.0, 15.55], [0.0, 2.9, 15.55], [-8.71, 0.0, 15.55], [-5.81, 2.9, 15.55], [-1.6, 4.21, 17.06], [-4.21, 1.6, 17.06], [-7.41, 4.21, 17.06], [-10.02, 1.6, 17.06], [0.0, 0.0, 18.43], [-5.81, 0.0, 18.43], [-1.6, 1.6, 19.79], [-4.21, 4.21, 19.79], [-7.41, 1.6, 19.79], [-10.02, 4.21, 19.79], [0.0, 2.9, 21.31], [-2.9, 0.0, 21.31], [-5.81, 2.9, 21.31], [-8.71, 0.0, 21.31], [-1.31, 4.5, 22.99], [-4.5, 1.31, 22.99], [-7.11, 4.5, 22.99], [-10.31, 1.31, 22.99], [-2.9, 2.9, 24.29], [-8.71, 2.9, 24.29], [-1.32, 1.35, 25.7], [-4.36, 4.58, 25.81], [-7.17, 1.38, 25.7], [-9.97, 4.48, 25.86], [-2.25, 5.24, 27.35], [-0.3, 3.33, 27.11], [-9.49, 1.05, 27.3], [-5.99, 3.15, 27.25], [-2.81, 5.49, 29.85], [-5.17, 1.24, 28.8], [-7.82, 4.01, 28.92], [-11.56, 2.67, 29.71], [-7.75, 0.77, 29.53], [-11.59, 2.85, 51.68], [-1.42, 1.39, 50.34], [-2.88, 2.84, 48.96], [-1.42, 4.29, 47.57], [-11.59, 2.84, 46.19], [-10.14, 4.29, 44.81], [-11.59, 5.74, 43.43], [-1.43, 4.29, 42.05], [-11.59, 2.84, 40.67], [-1.43, 1.38, 39.29], [-2.88, 2.84, 37.91], [-1.43, 4.29, 36.53], [-11.61, 2.83, 35.11], [-1.44, 1.36, 33.68], [-2.91, 2.85, 32.3], [-1.26, 4.22, 31.07], [-0.83, 3.7, 52.61], [-10.75, 2.0, 52.62], [-5.78, 2.85, 51.68], [-7.23, 1.39, 50.34], [-8.68, 2.84, 48.96], [-7.23, 4.29, 47.57], [-5.78, 2.84, 46.19], [-4.33, 4.29, 44.81], [-5.78, 5.74, 43.43], [-7.24, 4.29, 42.05], [-5.78, 2.84, 40.67], [-7.24, 1.38, 39.29], [-8.69, 2.84, 37.91], [-7.24, 4.29, 36.53], [-5.77, 2.85, 35.11], [-7.29, 1.35, 33.81], [-8.69, 2.85, 32.45], [-6.82, 3.82, 31.15], [-6.64, 3.7, 52.61], [-4.95, 2.0, 52.62], [-2.88, 5.75, 51.68], [-4.33, 4.29, 50.34], [-5.78, 5.74, 48.96], [-4.33, 1.39, 47.57], [-2.88, 5.74, 46.19], [-1.43, 1.38, 44.81], [-2.88, 2.84, 43.43], [-4.33, 1.38, 42.05], [-2.88, 5.74, 40.67], [-4.33, 4.29, 39.29], [-5.78, 5.74, 37.91], [-4.33, 1.38, 36.53], [-2.86, 5.76, 35.15], [-4.3, 4.37, 33.71], [-5.82, 0.01, 32.32], [-4.97, 2.02, 31.06], [-3.73, 0.8, 52.61], [-2.04, 4.9, 52.62], [-8.69, 5.75, 51.68], [-10.14, 4.29, 50.34], [-11.59, 5.74, 48.96], [-10.14, 1.39, 47.57], [-8.69, 5.74, 46.19], [-7.24, 1.38, 44.81], [-8.69, 2.84, 43.43], [-10.14, 1.38, 42.05], [-8.69, 5.74, 40.67], [-10.14, 4.29, 39.29], [-11.59, 5.74, 37.91], [-10.14, 1.38, 36.53], [-8.7, 5.73, 35.2], [-10.12, 4.32, 33.8], [-11.44, 5.78, 32.34], [-9.85, 1.31, 30.9], [-9.54, 0.8, 52.61], [-7.85, 4.9, 52.62]], "relaxed_positions_A": [[-0.0, 0.0, 7.86], [-1.73, 1.73, 8.05], [-4.37, 4.37, 7.99], [-7.25, 1.46, 8.0], [-9.89, 4.08, 8.05], [-11.62, 2.91, 9.6], [-3.01, 5.8, 9.55], [-5.81, 2.91, 9.5], [-8.6, 0.02, 9.55], [-1.34, 4.53, 11.23], [-4.52, 1.35, 11.25], [-7.1, 4.46, 11.25], [-10.28, 1.29, 11.23], [-2.9, 2.9, 12.56], [-8.71, 2.9, 12.56], [-1.31, 1.31, 13.87], [-4.5, 4.5, 13.87], [-7.11, 1.31, 13.87], [-10.31, 4.5, 13.87], [-2.9, 0.0, 15.55], [0.0, 2.9, 15.55], [-8.71, 0.0, 15.55], [-5.81, 2.9, 15.55], [-1.6, 4.21, 17.06], [-4.21, 1.6, 17.06], [-7.41, 4.21, 17.06], [-10.02, 1.6, 17.06], [0.0, 0.0, 18.43], [-5.81, 0.0, 18.43], [-1.6, 1.6, 19.79], [-4.21, 4.21, 19.79], [-7.41, 1.6, 19.79], [-10.02, 4.21, 19.79], [0.0, 2.9, 21.31], [-2.9, 0.0, 21.31], [-5.81, 2.9, 21.31], [-8.71, 0.0, 21.31], [-1.31, 4.5, 22.99], [-4.5, 1.31, 22.99], [-7.11, 4.5, 22.99], [-10.31, 1.31, 22.99], [-2.9, 2.9, 24.29], [-8.71, 2.9, 24.29], [-1.33, 1.34, 25.69], [-4.34, 4.59, 25.81], [-7.16, 1.38, 25.69], [-10.0, 4.53, 25.78], [-2.22, 5.19, 27.36], [-0.25, 3.29, 27.11], [-9.48, 1.03, 27.3], [-6.0, 3.16, 27.23], [-2.86, 5.42, 29.84], [-5.17, 1.26, 28.79], [-7.81, 4.02, 28.91], [-11.63, 2.61, 29.72], [-7.75, 0.82, 29.54], [-11.59, 2.86, 51.67], [-1.42, 1.41, 50.32], [-2.87, 2.86, 48.95], [-1.42, 4.31, 47.56], [-11.59, 2.85, 46.18], [-10.14, 4.31, 44.8], [-11.59, 5.76, 43.42], [-1.42, 4.31, 42.04], [-11.59, 2.85, 40.66], [-1.42, 1.4, 39.28], [-2.88, 2.85, 37.9], [-1.42, 4.31, 36.52], [-11.61, 2.84, 35.1], [-1.44, 1.36, 33.68], [-2.9, 2.86, 32.31], [-1.25, 4.21, 31.07], [-0.83, 3.72, 52.59], [-10.75, 2.01, 52.61], [-5.78, 2.86, 51.67], [-7.23, 1.41, 50.32], [-8.68, 2.86, 48.95], [-7.23, 4.31, 47.56], [-5.78, 2.85, 46.18], [-4.33, 4.31, 44.8], [-5.78, 5.76, 43.42], [-7.23, 4.31, 42.04], [-5.78, 2.85, 40.66], [-7.23, 1.4, 39.28], [-8.69, 2.85, 37.9], [-7.23, 4.31, 36.52], [-5.78, 2.86, 35.1], [-7.29, 1.36, 33.8], [-8.7, 2.86, 32.43], [-6.8, 3.83, 31.14], [-6.64, 3.72, 52.59], [-4.94, 2.01, 52.61], [-2.88, 5.77, 51.67], [-4.32, 4.31, 50.32], [-5.78, 5.76, 48.95], [-4.33, 1.41, 47.56], [-2.88, 5.76, 46.18], [-1.42, 1.4, 44.8], [-2.88, 2.85, 43.42], [-4.33, 1.4, 42.04], [-2.88, 5.76, 40.66], [-4.33, 4.31, 39.28], [-5.78, 5.76, 37.9], [-4.33, 1.4, 36.52], [-2.86, 5.76, 35.14], [-4.31, 4.37, 33.72], [-5.81, 0.03, 32.31], [-4.96, 2.04, 31.06], [-3.73, 0.81, 52.59], [-2.04, 4.92, 52.61], [-8.69, 5.77, 51.67], [-10.13, 4.31, 50.32], [-11.59, 5.76, 48.95], [-10.13, 1.41, 47.56], [-8.69, 5.76, 46.18], [-7.23, 1.4, 44.8], [-8.69, 2.85, 43.42], [-10.14, 1.4, 42.04], [-8.69, 5.76, 40.66], [-10.14, 4.31, 39.28], [-11.59, 5.76, 37.9], [-10.14, 1.4, 36.52], [-8.7, 5.75, 35.19], [-10.11, 4.33, 33.79], [-11.45, 5.79, 32.33], [-9.86, 1.3, 30.9], [-9.54, 0.81, 52.59], [-7.85, 4.92, 52.61]], "largest_force_eV_per_A": 0.067}, "notes_on_the_results": {"warnings": ["AgIn₅Se₈'s bare levels, and so the dipole, are those of its partly filled plane, and may be far from a real surface's. So may the line-up, where the crystals hardly bond.", "The joined cell has rearranged, moving an atom of Ag in AgIn₅Se₈ by 2.2 Å, and another search could end elsewhere.", "The crystals have begun to react or mix, and the values include that. These atoms have lost at least half of their shortest bonds to their own crystal, and are bonded to the other: 2 Se of AgIn₅Se₈ (from In to Ge)."]}, "run_times": ["structure search with the learned potential PET-MAD and D3 (128 atoms): 328 s on 16 vCPUs (AMD EPYC).", "r²SCAN+rVV10 potentials and edges of a bulk crystal in our DFT code, 2 runs (2 to 14 atoms): 3 to 7 s each on 16 vCPUs (AMD EPYC).", "HSE06 band edges of a bulk crystal in our DFT code, 2 runs (2 to 14 atoms): 4 to 17 s each on 16 vCPUs (AMD EPYC).", "r²SCAN+rVV10 relaxation of a slab in our DFT code, 3 runs (56 to 128 atoms): 39 to 624 s each on 16 vCPUs (AMD EPYC, Intel Xeon).", "r²SCAN+rVV10 single point of a slab in our DFT code, 3 runs (56 to 128 atoms): 37 to 244 s each on 16 vCPUs (AMD EPYC, Intel Xeon)."]}